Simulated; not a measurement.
{"series": "Thermal ALD from CoH(PF3)4 and Si3H8", "what_changes": "the film or its face", "about": "These values are gathered from the members' own records, and the series may have further members that aren't given here. A pair of members is compared in the methods that have both. The methods disagree on it if two put it in opposite orders, each by more than any stated margin, and it's otherwise too close to tell if one is within that margin. Signs are counted likewise. A percentage is null where the mean size is within the margin. Agreement between methods doesn't show that they're right.", "quantities": [{"quantity": "the lowest temperature at which the film grows, limited or not, in K", "methods_and_checks": ["Our own mean-field simulations of thermal ALD on one face of the film, every 25 °C from 50 to 650 °C, with rate constants from plane-wave DFT: rev-vdW-DF2's structures and vibrations, and each functional's single points. Doses are 10 Pa of the precursor for 2 s and 100 Pa of each co-reactant for 10 s. optB88-vdW is close kin to rev-vdW-DF2, and RPBE has no dispersion, which can give a molecule a false barrier to landing. The model has only the film's own surface and buries free carbon only where a quantity says so, so it can miss the decomposition that ends a real window. It assumes that by-products never return, so that an uphill cycle can run, that a dose of Si or B limits itself, and that just one layer of a compound film can react in a cycle, and mixes freely. It also assumes that H and a co-reactant's own species don't crowd the precursor's, though in DFT's layers they do. Many windows rest on that, so a note gives rev-vdW-DF2's value with shared crowding where it differs. Each cycle has its own list of steps, whose choice can change a carbon-bearing precursor's growth hundreds of times, and decide whether there is any. A full layer can jam, since a step's products need their whole size in it, which can give a false lack of growth. Growth can be very sensitive to those sizes: making one residue 7% smaller cut one cycle's a hundredfold, and giving fragments that differ only in H their own sizes, in place of one, moved some onsets by over 200 K, in several functionals alike. Growth counts as the film's where it's near its composition, the precursor doesn't go on depositing with its residues, and no one foreign solid stays favoured, with over one atom a nm² of its foreign elements on the face, through all the doses (in unlimited growth, the precursor's) of the last cycle, or of most of the last ones where they swing. One usually is after some dose, so a real film may be impure. Growth doesn't count as self-limited where a longer dose of the precursor, or of a co-reactant with Al or Zn, was found to raise the deposit steeply, to several layers. All four functionals put every checked deposition from a halide, a carbonyl or RuO4 too far uphill, by about half of its enthalpy's mean size, so a lack of growth, or etching, may be false even where they agree. This model missed our pass mark against published processes (70% of each outcome right, and temperatures within 50 K, better than guessing their median and 75% in order). So did an earlier version, whose cases guided its changes. It ran at its own doses, on flat faces, and is fitted to no case, but wasn't built blind to any. Growth counted, self-limited or not, at any temperature that the paper tried, unless one foreign solid stayed favoured. The figures are rev-vdW-DF2's. Its new cases are too few for a pass. Of 6 processes that grew the metal, it grew it in 3, but all of those are just old cases with one more dose. In 6 that grew an oxide or a nitride, it grew no metal, but nothing else either. For 7 precursors, its temperatures of decomposition were a mean 219 K from the published ones (42% of the absolute temperature; +162 K with its sign), or 120 K (23%; +40 K) if their carbon can become graphite, against 85 K for guessing their median. Many of the published ones are only upper bounds, and one is disputed. On the old cases, which are no test of the changes, it grew the metal in 19 of the 24 that did (RPBE in 4, and rev-vdW-DF2 in 2 if every adsorbate crowds every other), and wrongly in 3 of the 11 that didn't. It was off by 78 K (16%; +58 K) in 18 lowest reported temperatures of growth, against 47 K for guessing, and by 267 K (50%; +255 K) in 8 of decomposition, or 126 K (24%; +37 K) with graphite, against 86 K. Temperatures outside 50 to 650 °C count as those ends, and without graphite 9 of the 15 precursors didn't decompose below 650 °C. Most of the processes that grew the metal burn the ligands of Ru, Rh or Ir, and none confirms the model's growth from a chloride, or of a silicide or an aluminide. The model also missed our pass mark on published processes for Co, Cu, Ni, Pt, W and four nitrides, with no silicide or aluminide among them. They were listed beforehand, but the model was then changed after runs on closely related cycles, and a few weren't calculated. In rev-vdW-DF2 it grew the metal in 13 of 15 that did (7 if every adsorbate crowds every other, and 4 in RPBE), though two of those were only a Cu precursor's own decomposition. The count stayed at 13 until more of nitrogen's steps were added, which made it 14, but that came after these results had been seen, so the gain is no test. It grew the metal in just 2 of 12 more that had been set aside as poorer tests. It grew a conducting nitride in 2 of 10 that did, and only from 450 °C. Of 28 that gave an oxide, another nitride or nothing, it wrongly grew the conductor in 11 (4 with that crowding), and nothing in 14. With O₂ or O₃ as the only co-reactant, all 12 processes of Co, Cu, Ni and W really gave oxides, but it gave the metal in 7. It was off by a mean 122 K (23% of the absolute temperature; +89 K with its sign) in 11 lowest reported temperatures of growth, most of all on the nitrides, against 79 K for guessing their median. In 11 temperatures of decomposition, many only bounds and none on Cu or Ni, it was off by 264 K (51%; +264 K), or 135 K (26%; +84 K) with graphite, against 66 K. Those figures count as 650 °C the 2 that didn't grow below that, and the 7 that didn't decompose (1 with graphite)."], "members": [{"member": "CoSi(100)", "note": "None up to 923 K in rev-vdW-DF2, r²SCAN+rVV10, optB88-vdW and RPBE. Any metal from the precursor by itself grows at this compound face's rates, though it would soon cover the face, so such growth may be false."}, {"member": "CoSi₂(110)", "note": "None up to 923 K in rev-vdW-DF2, r²SCAN+rVV10 and RPBE. Any metal from the precursor by itself grows at this compound face's rates, though it would soon cover the face, so such growth may be false. ", "optB88-vdW": 823.0}, {"member": "CoSi₂(111)", "note": "None up to 923 K in r²SCAN+rVV10 and RPBE. With shared crowding, none. Any metal from the precursor by itself grows at this compound face's rates, though it would soon cover the face, so such growth may be false. Growth counts as self-limited at 425 to 600 °C in optB88-vdW, though it's unlimited at a lower temperature. Only thresholds tell the two apart, so it may still rise in step with the dose.", "rev-vdW-DF2": 798.0, "optB88-vdW": 573.0}]}, {"quantity": "the lowest temperature at which the precursor by itself goes on depositing its metal, or a carbide, nitride, oxide or phosphide of it, in K", "methods_and_checks": ["Our own mean-field simulations of thermal ALD on one face of the film, every 25 °C from 50 to 650 °C, with rate constants from plane-wave DFT: rev-vdW-DF2's structures and vibrations, and each functional's single points. Doses are 10 Pa of the precursor for 2 s and 100 Pa of each co-reactant for 10 s. optB88-vdW is close kin to rev-vdW-DF2, and RPBE has no dispersion, which can give a molecule a false barrier to landing. The model has only the film's own surface and buries free carbon only where a quantity says so, so it can miss the decomposition that ends a real window. It assumes that by-products never return, so that an uphill cycle can run, that a dose of Si or B limits itself, and that just one layer of a compound film can react in a cycle, and mixes freely. It also assumes that H and a co-reactant's own species don't crowd the precursor's, though in DFT's layers they do. Many windows rest on that, so a note gives rev-vdW-DF2's value with shared crowding where it differs. Each cycle has its own list of steps, whose choice can change a carbon-bearing precursor's growth hundreds of times, and decide whether there is any. A full layer can jam, since a step's products need their whole size in it, which can give a false lack of growth. Growth can be very sensitive to those sizes: making one residue 7% smaller cut one cycle's a hundredfold, and giving fragments that differ only in H their own sizes, in place of one, moved some onsets by over 200 K, in several functionals alike. Growth counts as the film's where it's near its composition, the precursor doesn't go on depositing with its residues, and no one foreign solid stays favoured, with over one atom a nm² of its foreign elements on the face, through all the doses (in unlimited growth, the precursor's) of the last cycle, or of most of the last ones where they swing. One usually is after some dose, so a real film may be impure. Growth doesn't count as self-limited where a longer dose of the precursor, or of a co-reactant with Al or Zn, was found to raise the deposit steeply, to several layers. All four functionals put every checked deposition from a halide, a carbonyl or RuO4 too far uphill, by about half of its enthalpy's mean size, so a lack of growth, or etching, may be false even where they agree. This model missed our pass mark against published processes (70% of each outcome right, and temperatures within 50 K, better than guessing their median and 75% in order). So did an earlier version, whose cases guided its changes. It ran at its own doses, on flat faces, and is fitted to no case, but wasn't built blind to any. Growth counted, self-limited or not, at any temperature that the paper tried, unless one foreign solid stayed favoured. The figures are rev-vdW-DF2's. Its new cases are too few for a pass. Of 6 processes that grew the metal, it grew it in 3, but all of those are just old cases with one more dose. In 6 that grew an oxide or a nitride, it grew no metal, but nothing else either. For 7 precursors, its temperatures of decomposition were a mean 219 K from the published ones (42% of the absolute temperature; +162 K with its sign), or 120 K (23%; +40 K) if their carbon can become graphite, against 85 K for guessing their median. Many of the published ones are only upper bounds, and one is disputed. On the old cases, which are no test of the changes, it grew the metal in 19 of the 24 that did (RPBE in 4, and rev-vdW-DF2 in 2 if every adsorbate crowds every other), and wrongly in 3 of the 11 that didn't. It was off by 78 K (16%; +58 K) in 18 lowest reported temperatures of growth, against 47 K for guessing, and by 267 K (50%; +255 K) in 8 of decomposition, or 126 K (24%; +37 K) with graphite, against 86 K. Temperatures outside 50 to 650 °C count as those ends, and without graphite 9 of the 15 precursors didn't decompose below 650 °C. Most of the processes that grew the metal burn the ligands of Ru, Rh or Ir, and none confirms the model's growth from a chloride, or of a silicide or an aluminide. The model also missed our pass mark on published processes for Co, Cu, Ni, Pt, W and four nitrides, with no silicide or aluminide among them. They were listed beforehand, but the model was then changed after runs on closely related cycles, and a few weren't calculated. In rev-vdW-DF2 it grew the metal in 13 of 15 that did (7 if every adsorbate crowds every other, and 4 in RPBE), though two of those were only a Cu precursor's own decomposition. The count stayed at 13 until more of nitrogen's steps were added, which made it 14, but that came after these results had been seen, so the gain is no test. It grew the metal in just 2 of 12 more that had been set aside as poorer tests. It grew a conducting nitride in 2 of 10 that did, and only from 450 °C. Of 28 that gave an oxide, another nitride or nothing, it wrongly grew the conductor in 11 (4 with that crowding), and nothing in 14. With O₂ or O₃ as the only co-reactant, all 12 processes of Co, Cu, Ni and W really gave oxides, but it gave the metal in 7. It was off by a mean 122 K (23% of the absolute temperature; +89 K with its sign) in 11 lowest reported temperatures of growth, most of all on the nitrides, against 79 K for guessing their median. In 11 temperatures of decomposition, many only bounds and none on Cu or Ni, it was off by 264 K (51%; +264 K), or 135 K (26%; +84 K) with graphite, against 66 K. Those figures count as 650 °C the 2 that didn't grow below that, and the 7 that didn't decompose (1 with graphite)."], "members": [{"member": "CoSi(100)", "note": "None up to 923 K in RPBE. With shared crowding, 873 K. Any metal from the precursor by itself grows at this compound face's rates, though it would soon cover the face, so such growth may be false.", "rev-vdW-DF2": 823.0, "r²SCAN+rVV10": 798.0, "optB88-vdW": 748.0}, {"member": "CoSi₂(110)", "note": "None up to 923 K in rev-vdW-DF2, r²SCAN+rVV10 and RPBE. Any metal from the precursor by itself grows at this compound face's rates, though it would soon cover the face, so such growth may be false. ", "optB88-vdW": 923.0}, {"member": "CoSi₂(111)", "note": "None up to 923 K in r²SCAN+rVV10 and RPBE. With shared crowding, none. Any metal from the precursor by itself grows at this compound face's rates, though it would soon cover the face, so such growth may be false.", "rev-vdW-DF2": 873.0, "optB88-vdW": 598.0}], "agreement": {"margin": 25.0, "all methods": {"on_each_member's_sign": {"agree": 2, "disagree": 0}, "on_each_pair's_order": {"agree": 0, "disagree": 1}}, "rev-vdW-DF2 against optB88-vdW": {"on_each_member's_sign": {"agree": 2, "disagree": 0}, "on_each_pair's_order": {"agree": 0, "disagree": 1}, "mean_difference": 175.0, "mean_absolute_difference_as_percent_of_the_mean_size": 26.0, "mean_absolute_difference_in_changes_between_members_as_percent_of_their_mean_size": 133.3}}}, {"quantity": "the width of the film's window of self-limited growth up to 400 °C, in K (25 for each temperature in it)", "methods_and_checks": ["Our own mean-field simulations of thermal ALD on one face of the film, every 25 °C from 50 to 650 °C, with rate constants from plane-wave DFT: rev-vdW-DF2's structures and vibrations, and each functional's single points. Doses are 10 Pa of the precursor for 2 s and 100 Pa of each co-reactant for 10 s. optB88-vdW is close kin to rev-vdW-DF2, and RPBE has no dispersion, which can give a molecule a false barrier to landing. The model has only the film's own surface and buries free carbon only where a quantity says so, so it can miss the decomposition that ends a real window. It assumes that by-products never return, so that an uphill cycle can run, that a dose of Si or B limits itself, and that just one layer of a compound film can react in a cycle, and mixes freely. It also assumes that H and a co-reactant's own species don't crowd the precursor's, though in DFT's layers they do. Many windows rest on that, so a note gives rev-vdW-DF2's value with shared crowding where it differs. Each cycle has its own list of steps, whose choice can change a carbon-bearing precursor's growth hundreds of times, and decide whether there is any. A full layer can jam, since a step's products need their whole size in it, which can give a false lack of growth. Growth can be very sensitive to those sizes: making one residue 7% smaller cut one cycle's a hundredfold, and giving fragments that differ only in H their own sizes, in place of one, moved some onsets by over 200 K, in several functionals alike. Growth counts as the film's where it's near its composition, the precursor doesn't go on depositing with its residues, and no one foreign solid stays favoured, with over one atom a nm² of its foreign elements on the face, through all the doses (in unlimited growth, the precursor's) of the last cycle, or of most of the last ones where they swing. One usually is after some dose, so a real film may be impure. Growth doesn't count as self-limited where a longer dose of the precursor, or of a co-reactant with Al or Zn, was found to raise the deposit steeply, to several layers. All four functionals put every checked deposition from a halide, a carbonyl or RuO4 too far uphill, by about half of its enthalpy's mean size, so a lack of growth, or etching, may be false even where they agree. This model missed our pass mark against published processes (70% of each outcome right, and temperatures within 50 K, better than guessing their median and 75% in order). So did an earlier version, whose cases guided its changes. It ran at its own doses, on flat faces, and is fitted to no case, but wasn't built blind to any. Growth counted, self-limited or not, at any temperature that the paper tried, unless one foreign solid stayed favoured. The figures are rev-vdW-DF2's. Its new cases are too few for a pass. Of 6 processes that grew the metal, it grew it in 3, but all of those are just old cases with one more dose. In 6 that grew an oxide or a nitride, it grew no metal, but nothing else either. For 7 precursors, its temperatures of decomposition were a mean 219 K from the published ones (42% of the absolute temperature; +162 K with its sign), or 120 K (23%; +40 K) if their carbon can become graphite, against 85 K for guessing their median. Many of the published ones are only upper bounds, and one is disputed. On the old cases, which are no test of the changes, it grew the metal in 19 of the 24 that did (RPBE in 4, and rev-vdW-DF2 in 2 if every adsorbate crowds every other), and wrongly in 3 of the 11 that didn't. It was off by 78 K (16%; +58 K) in 18 lowest reported temperatures of growth, against 47 K for guessing, and by 267 K (50%; +255 K) in 8 of decomposition, or 126 K (24%; +37 K) with graphite, against 86 K. Temperatures outside 50 to 650 °C count as those ends, and without graphite 9 of the 15 precursors didn't decompose below 650 °C. Most of the processes that grew the metal burn the ligands of Ru, Rh or Ir, and none confirms the model's growth from a chloride, or of a silicide or an aluminide. The model also missed our pass mark on published processes for Co, Cu, Ni, Pt, W and four nitrides, with no silicide or aluminide among them. They were listed beforehand, but the model was then changed after runs on closely related cycles, and a few weren't calculated. In rev-vdW-DF2 it grew the metal in 13 of 15 that did (7 if every adsorbate crowds every other, and 4 in RPBE), though two of those were only a Cu precursor's own decomposition. The count stayed at 13 until more of nitrogen's steps were added, which made it 14, but that came after these results had been seen, so the gain is no test. It grew the metal in just 2 of 12 more that had been set aside as poorer tests. It grew a conducting nitride in 2 of 10 that did, and only from 450 °C. Of 28 that gave an oxide, another nitride or nothing, it wrongly grew the conductor in 11 (4 with that crowding), and nothing in 14. With O₂ or O₃ as the only co-reactant, all 12 processes of Co, Cu, Ni and W really gave oxides, but it gave the metal in 7. It was off by a mean 122 K (23% of the absolute temperature; +89 K with its sign) in 11 lowest reported temperatures of growth, most of all on the nitrides, against 79 K for guessing their median. In 11 temperatures of decomposition, many only bounds and none on Cu or Ni, it was off by 264 K (51%; +264 K), or 135 K (26%; +84 K) with graphite, against 66 K. Those figures count as 650 °C the 2 that didn't grow below that, and the 7 that didn't decompose (1 with graphite)."], "members": [{"member": "CoSi(100)", "note": "Any metal from the precursor by itself grows at this compound face's rates, though it would soon cover the face, so such growth may be false.", "rev-vdW-DF2": 0.0, "r²SCAN+rVV10": 0.0, "optB88-vdW": 0.0, "RPBE": 0.0}, {"member": "CoSi₂(110)", "note": "Any metal from the precursor by itself grows at this compound face's rates, though it would soon cover the face, so such growth may be false. ", "rev-vdW-DF2": 0.0, "r²SCAN+rVV10": 0.0, "optB88-vdW": 0.0, "RPBE": 0.0}, {"member": "CoSi₂(111)", "note": "Any metal from the precursor by itself grows at this compound face's rates, though it would soon cover the face, so such growth may be false. Growth counts as self-limited at 425 to 600 °C in optB88-vdW, though it's unlimited at a lower temperature. Only thresholds tell the two apart, so it may still rise in step with the dose.", "rev-vdW-DF2": 0.0, "r²SCAN+rVV10": 0.0, "optB88-vdW": 0.0, "RPBE": 0.0}], "agreement": {"margin": 25.0, "all methods but RPBE": {"on_each_member's_sign": {"agree": 0, "disagree": 0, "too_close_to_tell": 3}, "on_each_pair's_order": {"agree": 0, "disagree": 0, "too_close_to_tell": 3}}, "all methods": {"on_each_member's_sign": {"agree": 0, "disagree": 0, "too_close_to_tell": 3}, "on_each_pair's_order": {"agree": 0, "disagree": 0, "too_close_to_tell": 3}}, "r²SCAN+rVV10 against rev-vdW-DF2": {"on_each_member's_sign": {"agree": 0, "disagree": 0, "too_close_to_tell": 3}, "on_each_pair's_order": {"agree": 0, "disagree": 0, "too_close_to_tell": 3}, "mean_difference": 0.0, "mean_absolute_difference_as_percent_of_the_mean_size": null, "mean_absolute_difference_in_changes_between_members_as_percent_of_their_mean_size": null}, "optB88-vdW against rev-vdW-DF2": {"on_each_member's_sign": {"agree": 0, "disagree": 0, "too_close_to_tell": 3}, "on_each_pair's_order": {"agree": 0, "disagree": 0, "too_close_to_tell": 3}, "mean_difference": 0.0, "mean_absolute_difference_as_percent_of_the_mean_size": null, "mean_absolute_difference_in_changes_between_members_as_percent_of_their_mean_size": null}, "RPBE against rev-vdW-DF2": {"on_each_member's_sign": {"agree": 0, "disagree": 0, "too_close_to_tell": 3}, "on_each_pair's_order": {"agree": 0, "disagree": 0, "too_close_to_tell": 3}, "mean_difference": 0.0, "mean_absolute_difference_as_percent_of_the_mean_size": null, "mean_absolute_difference_in_changes_between_members_as_percent_of_their_mean_size": null}}}]}